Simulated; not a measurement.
{"formula": "Sr11P10", "space_group": "Immm", "property": "effective masses", "method": {"name": "r²SCAN+rVV10 without spin–orbit coupling or phonons, as the bare bands' conductivity masses, averaged over each edge's carriers at 300 K", "program": "The DFT code and BoltzTraP2 26.3.1"}, "notes": ["A carrier's mass is the harmonic mean over directions.", "The distance to the next band is the least at one k-point, among the states within 0.1 eV of the edge.", "Values are capped at 50 mₑ. A heavier mass is only rough, and the interpolation's noise can make it far too light.", "Coordinates of k are in the reciprocal axes of the conventional cell."], "caution": "Some of these results are doubtful; see the notes after them.", "values": {"electron_mass_mₑ": 0.79, "electron_masses_by_direction_mₑ": {"along b": 0.39, "along a": 0.8, "along c": "over 50"}, "electron_density_of_states_mass_mₑ": 1.9, "effective_density_of_conduction_states_at_300_K_per_cm3": 6.4e+19, "conduction_bottom_at": "zone-boundary point k = (0.5, 0.5, 0)", "distance_to_the_next_conduction_band_eV": 0.43, "hole_mass_mₑ": 0.36, "hole_masses_by_direction_mₑ": {"along c": 0.2, "along a": 0.56, "along b": 0.71}, "hole_density_of_states_mass_mₑ": 0.41, "effective_density_of_valence_states_at_300_K_per_cm3": 6.5e+18, "valence_top_at": "zone-boundary point k = (0, 0, 1)", "distance_to_the_next_valence_band_eV": 0.36}, "structure": {"cell": {"a": 11.022, "b": 11.552, "c": 17.386}, "sites": [["Sr", "4i", 0, 0, 0.3534], ["Sr", "8l", 0, 0.2529, 0.1858], ["Sr", "8l", 0, 0.3197, 0.3885], ["Sr", "8m", 0.2501, 0, 0.1967], ["Sr", "8m", 0.3257, 0, 0.4001], ["Sr", "8n", 0.1772, 0.1655, 0], ["P", "4e", 0.3968, 0, 0], ["P", "4g", 0, 0.3468, 0], ["P", "4i", 0, 0, 0.1152], ["P", "4j", 0.5, 0, 0.2557], ["P", "8n", 0.4019, 0.3714, 0], ["P", "16o", 0.2156, 0.2155, 0.3077]], "relaxed_in": "r²SCAN+rVV10", "starting_structure": "a guess, made by putting other elements into a known structure and scaling its cell"}, "ground_state": {"method": "r²SCAN+rVV10", "program": "dft", "energy_above_hull_meV_per_atom": 29, "magnetic_order": "none"}, "notes_on_the_results": {"notes": ["Electrons, whose edge lies at the zone-boundary point k = (0.5, 0.5, 0): 0.39 mₑ along b, 0.80 along a and 3800 along c, with a harmonic mean of 0.79. Their density-of-states mass, with all bands and valleys, is 1.86 mₑ. At the edge's own wavevector, the next band lies 0.58 eV higher. Among the states within 0.1 eV of the edge, that vertical distance falls to about 0.43 eV.", "The gap of these bands, 0.45 eV, is well under HSE06's with spin–orbit coupling, 0.80, so a light band's mass is probably too light.", "The remaining notes are on the crystal's structure and ground state.", "In r²SCAN+rVV10, a gap as narrow as this crystal's is often half the real one, or less."], "on_the_method": {"known_error": "These bands' gap is far from HSE06's, which our tests don't cover, and a light band's mass can then be off by a factor of two or more."}}, "run_times": {"this_property": ["r²SCAN+rVV10 single point with band energies, 7 runs (42 atoms, 3×3×3 k-mesh): from 9 s (bands at 1 k-point) to 3.9 min (bands at 320 k-points) on 16 vCPUs, summing to 12 min.", "BoltzTraP2, band interpolation and Boltzmann transport (42 atoms, 4 bands, 571 irreducible k-points): 6 s on 4 vCPUs (AMD EPYC).", "Together these used 3.1 vCPU-hours."]}}